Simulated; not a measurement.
{"series": "A free film of a compound in the phase polar orthorhombic (Pca2₁) with (011) faces, 8 layers of cations thick, at its crystal's own lattice, with 3 × (H2O taken up) on each face of the cell, with 1 × (H⁺ taken off on the polarisation's positive face and H⁺ added on its negative one) in the cell", "what_changes": "the compound", "about": "These values are gathered from the members' own records, and the series may have further members that aren't given here. A pair of members is compared in the methods that have both. The methods disagree on it if two put it in opposite orders, each by more than any stated margin, and it's otherwise too close to tell if one is within that margin. Signs are counted likewise. A percentage is null where the mean size is within the margin. Agreement between methods doesn't show that they're right.", "quantities": [{"quantity": "the mean surface energy of its two faces, against free H2O at 0 K, in J/m²", "methods_and_checks": ["Single points, in VASP unless another code is named, on r²SCAN+rVV10 structures that the learned potential PET-MAD searched, at 0 K with static nuclei. One-shot HSE06 is HSE06's energy and levels on r²SCAN+rVV10's orbitals, without self-consistency. It hasn't been checked against measurements. A search with twice the effort, from another seed, found a lower form, by over 0.02 J/m², in 3 of 34 films with an ending or moved ions that keep their phase. The largest gain was 0.09 J/m², or 8% of their mean surface energy. The records give the forms so found, but a film with no such start may have missed as much."], "members": [{"member": "HfO2", "note": "The bare film that its change counts from is only metastable, 0.36 J/m² over one that has left the phase, in r²SCAN+rVV10. Some of its molecules are on no cation, and its levels depend on how those are turned, so they aren't compared.", "r²SCAN+rVV10": -0.093, "r²SCAN": -0.161, "PBEsol": -0.246, "LDA": -0.512, "one-shot HSE06": -0.075}, {"member": "ZrO2", "note": "The bare film that its change counts from is only metastable, 0.37 J/m² over one that has left the phase, in r²SCAN+rVV10. Some of its molecules are on no cation, and its levels depend on how those are turned, so they aren't compared.", "r²SCAN+rVV10": -0.117, "r²SCAN": -0.171, "PBEsol": -0.245, "LDA": -0.499, "one-shot HSE06": -0.072}, {"member": "Hf0.5Zr0.5O2", "note": "The bare film that its change counts from is only metastable, 0.35 J/m² over one that has left the phase, in r²SCAN+rVV10. Some of its molecules are on no cation, and its levels depend on how those are turned, so they aren't compared.", "r²SCAN+rVV10": -0.113, "r²SCAN": -0.17, "PBEsol": -0.251, "LDA": -0.512, "one-shot HSE06": -0.074}], "agreement": {"margin": 0.02, "all methods": {"on_each_member's_sign": {"agree": 3, "disagree": 0}, "on_each_pair's_order": {"agree": 0, "disagree": 0, "too_close_to_tell": 3}}, "r²SCAN against r²SCAN+rVV10": {"on_each_member's_sign": {"agree": 3, "disagree": 0}, "on_each_pair's_order": {"agree": 0, "disagree": 0, "too_close_to_tell": 3}, "mean_difference": -0.0597, "mean_absolute_difference_as_percent_of_the_mean_size": 55.4, "mean_absolute_difference_in_changes_between_members_as_percent_of_their_mean_size": null}, "PBEsol against r²SCAN+rVV10": {"on_each_member's_sign": {"agree": 3, "disagree": 0}, "on_each_pair's_order": {"agree": 0, "disagree": 0, "too_close_to_tell": 3}, "mean_difference": -0.14, "mean_absolute_difference_as_percent_of_the_mean_size": 129.7, "mean_absolute_difference_in_changes_between_members_as_percent_of_their_mean_size": null}, "LDA against r²SCAN+rVV10": {"on_each_member's_sign": {"agree": 3, "disagree": 0}, "on_each_pair's_order": {"agree": 0, "disagree": 0, "too_close_to_tell": 3}, "mean_difference": -0.4, "mean_absolute_difference_as_percent_of_the_mean_size": 371.5, "mean_absolute_difference_in_changes_between_members_as_percent_of_their_mean_size": null}, "one-shot HSE06 against r²SCAN+rVV10": {"on_each_member's_sign": {"agree": 3, "disagree": 0}, "on_each_pair's_order": {"agree": 0, "disagree": 0, "too_close_to_tell": 3}, "mean_difference": 0.034, "mean_absolute_difference_as_percent_of_the_mean_size": 31.6, "mean_absolute_difference_in_changes_between_members_as_percent_of_their_mean_size": null}}}, {"quantity": "the film's energy over the compound's usual crystal, against free H2O at 0 K, in meV per cation", "methods_and_checks": ["Single points, in VASP unless another code is named, on r²SCAN+rVV10 structures that the learned potential PET-MAD searched, at 0 K with static nuclei. One-shot HSE06 is HSE06's energy and levels on r²SCAN+rVV10's orbitals, without self-consistency. It hasn't been checked against measurements. A search with twice the effort, from another seed, found a lower form, by over 0.02 J/m², in 3 of 34 films with an ending or moved ions that keep their phase. The largest gain was 0.09 J/m², or 8% of their mean surface energy. The records give the forms so found, but a film with no such start may have missed as much."], "members": [{"member": "HfO2", "note": "The bare film that its change counts from is only metastable, 0.36 J/m² over one that has left the phase, in r²SCAN+rVV10. Some of its molecules are on no cation, and its levels depend on how those are turned, so they aren't compared.", "r²SCAN+rVV10": 17.7, "r²SCAN": 15.0, "PBEsol": -11.4, "LDA": -99.7, "one-shot HSE06": 50.2}, {"member": "ZrO2", "note": "The bare film that its change counts from is only metastable, 0.37 J/m² over one that has left the phase, in r²SCAN+rVV10. Some of its molecules are on no cation, and its levels depend on how those are turned, so they aren't compared.", "r²SCAN+rVV10": 0.2, "r²SCAN": -0.4, "PBEsol": -20.1, "LDA": -107.1, "one-shot HSE06": 41.2}, {"member": "Hf0.5Zr0.5O2", "note": "The bare film that its change counts from is only metastable, 0.35 J/m² over one that has left the phase, in r²SCAN+rVV10. Some of its molecules are on no cation, and its levels depend on how those are turned, so they aren't compared.", "r²SCAN+rVV10": 5.7, "r²SCAN": 4.8, "PBEsol": -18.1, "LDA": -106.4, "one-shot HSE06": 44.5}], "agreement": {"margin": 3.0, "all methods": {"on_each_member's_sign": {"agree": 0, "disagree": 3}, "on_each_pair's_order": {"agree": 2, "disagree": 0, "too_close_to_tell": 1}}, "r²SCAN against r²SCAN+rVV10": {"on_each_member's_sign": {"agree": 2, "disagree": 0, "too_close_to_tell": 1}, "on_each_pair's_order": {"agree": 3, "disagree": 0}, "mean_difference": -1.4, "mean_absolute_difference_as_percent_of_the_mean_size": 17.8, "mean_absolute_difference_in_changes_between_members_as_percent_of_their_mean_size": 12.0}, "PBEsol against r²SCAN+rVV10": {"on_each_member's_sign": {"agree": 0, "disagree": 2, "too_close_to_tell": 1}, "on_each_pair's_order": {"agree": 2, "disagree": 0, "too_close_to_tell": 1}, "mean_difference": -24.4, "mean_absolute_difference_as_percent_of_the_mean_size": 310.2, "mean_absolute_difference_in_changes_between_members_as_percent_of_their_mean_size": 50.3}, "LDA against r²SCAN+rVV10": {"on_each_member's_sign": {"agree": 0, "disagree": 2, "too_close_to_tell": 1}, "on_each_pair's_order": {"agree": 2, "disagree": 0, "too_close_to_tell": 1}, "mean_difference": -112.0, "mean_absolute_difference_as_percent_of_the_mean_size": 1427.1, "mean_absolute_difference_in_changes_between_members_as_percent_of_their_mean_size": 57.7}, "one-shot HSE06 against r²SCAN+rVV10": {"on_each_member's_sign": {"agree": 2, "disagree": 0, "too_close_to_tell": 1}, "on_each_pair's_order": {"agree": 3, "disagree": 0}, "mean_difference": 37.4, "mean_absolute_difference_as_percent_of_the_mean_size": 475.8, "mean_absolute_difference_in_changes_between_members_as_percent_of_their_mean_size": 48.6}}}, {"quantity": "the energy of the change from the bare film, against free H2O at 0 K, in eV for the whole cell", "methods_and_checks": ["Single points, in VASP unless another code is named, on r²SCAN+rVV10 structures that the learned potential PET-MAD searched, at 0 K with static nuclei. One-shot HSE06 is HSE06's energy and levels on r²SCAN+rVV10's orbitals, without self-consistency. It hasn't been checked against measurements. A search with twice the effort, from another seed, found a lower form, by over 0.02 J/m², in 3 of 34 films with an ending or moved ions that keep their phase. The largest gain was 0.09 J/m², or 8% of their mean surface energy. The records give the forms so found, but a film with no such start may have missed as much."], "members": [{"member": "HfO2", "note": "The bare film that its change counts from is only metastable, 0.36 J/m² over one that has left the phase, in r²SCAN+rVV10. Some of its molecules are on no cation, and its levels depend on how those are turned, so they aren't compared.", "r²SCAN+rVV10": -10.428, "r²SCAN": -9.5, "PBEsol": -9.269, "LDA": -11.551, "one-shot HSE06": -8.37}, {"member": "ZrO2", "note": "The bare film that its change counts from is only metastable, 0.37 J/m² over one that has left the phase, in r²SCAN+rVV10. Some of its molecules are on no cation, and its levels depend on how those are turned, so they aren't compared.", "r²SCAN+rVV10": -9.701, "r²SCAN": -8.788, "PBEsol": -8.588, "LDA": -10.866, "one-shot HSE06": -7.74}, {"member": "Hf0.5Zr0.5O2", "note": "The bare film that its change counts from is only metastable, 0.35 J/m² over one that has left the phase, in r²SCAN+rVV10. Some of its molecules are on no cation, and its levels depend on how those are turned, so they aren't compared.", "r²SCAN+rVV10": -10.047, "r²SCAN": -9.114, "PBEsol": -8.902, "LDA": -11.182, "one-shot HSE06": -7.999}], "agreement": {"margin": 0.03, "all methods": {"on_each_member's_sign": {"agree": 3, "disagree": 0}, "on_each_pair's_order": {"agree": 3, "disagree": 0}}, "r²SCAN against r²SCAN+rVV10": {"on_each_member's_sign": {"agree": 3, "disagree": 0}, "on_each_pair's_order": {"agree": 3, "disagree": 0}, "mean_difference": 0.925, "mean_absolute_difference_as_percent_of_the_mean_size": 9.2, "mean_absolute_difference_in_changes_between_members_as_percent_of_their_mean_size": 2.8}, "PBEsol against r²SCAN+rVV10": {"on_each_member's_sign": {"agree": 3, "disagree": 0}, "on_each_pair's_order": {"agree": 3, "disagree": 0}, "mean_difference": 1.14, "mean_absolute_difference_as_percent_of_the_mean_size": 11.3, "mean_absolute_difference_in_changes_between_members_as_percent_of_their_mean_size": 6.3}, "LDA against r²SCAN+rVV10": {"on_each_member's_sign": {"agree": 3, "disagree": 0}, "on_each_pair's_order": {"agree": 3, "disagree": 0}, "mean_difference": -1.14, "mean_absolute_difference_as_percent_of_the_mean_size": 11.3, "mean_absolute_difference_in_changes_between_members_as_percent_of_their_mean_size": 5.8}, "one-shot HSE06 against r²SCAN+rVV10": {"on_each_member's_sign": {"agree": 3, "disagree": 0}, "on_each_pair's_order": {"agree": 3, "disagree": 0}, "mean_difference": 2.02, "mean_absolute_difference_as_percent_of_the_mean_size": 20.1, "mean_absolute_difference_in_changes_between_members_as_percent_of_their_mean_size": 13.3}}}, {"quantity": "the mean surface stress, in N/m", "methods_and_checks": ["Single points, in VASP unless another code is named, on r²SCAN+rVV10 structures that the learned potential PET-MAD searched, at 0 K with static nuclei. One-shot HSE06 is HSE06's energy and levels on r²SCAN+rVV10's orbitals, without self-consistency. It hasn't been checked against measurements. A search with twice the effort, from another seed, found a lower form, by over 0.02 J/m², in 3 of 34 films with an ending or moved ions that keep their phase. The largest gain was 0.09 J/m², or 8% of their mean surface energy. The records give the forms so found, but a film with no such start may have missed as much."], "members": [{"member": "HfO2", "note": "The bare film that its change counts from is only metastable, 0.36 J/m² over one that has left the phase, in r²SCAN+rVV10. Some of its molecules are on no cation, and its levels depend on how those are turned, so they aren't compared.", "r²SCAN+rVV10": 0.21}, {"member": "ZrO2", "note": "The bare film that its change counts from is only metastable, 0.37 J/m² over one that has left the phase, in r²SCAN+rVV10. Some of its molecules are on no cation, and its levels depend on how those are turned, so they aren't compared.", "r²SCAN+rVV10": 0.53}, {"member": "Hf0.5Zr0.5O2", "note": "The bare film that its change counts from is only metastable, 0.35 J/m² over one that has left the phase, in r²SCAN+rVV10. Some of its molecules are on no cation, and its levels depend on how those are turned, so they aren't compared.", "r²SCAN+rVV10": 0.43}]}, {"quantity": "the polar shift in the film's middle, as a percentage of the crystal's", "methods_and_checks": ["Single points, in VASP unless another code is named, on r²SCAN+rVV10 structures that the learned potential PET-MAD searched, at 0 K with static nuclei. One-shot HSE06 is HSE06's energy and levels on r²SCAN+rVV10's orbitals, without self-consistency. It hasn't been checked against measurements. A search with twice the effort, from another seed, found a lower form, by over 0.02 J/m², in 3 of 34 films with an ending or moved ions that keep their phase. The largest gain was 0.09 J/m², or 8% of their mean surface energy. The records give the forms so found, but a film with no such start may have missed as much. With hydrogen on the faces, the levels depend on which of several nearly tied arrangements is lowest. In 33 of our first 94 watered films with several forms, those within 0.1 eV of each other differed by over 0.5 eV in the vacuum's step, and by up to 1.9 eV, or 30% of an ionisation energy."], "members": [{"member": "HfO2", "note": "The bare film that its change counts from is only metastable, 0.36 J/m² over one that has left the phase, in r²SCAN+rVV10. Some of its molecules are on no cation, and its levels depend on how those are turned, so they aren't compared.", "r²SCAN+rVV10": 104.0}, {"member": "ZrO2", "note": "The bare film that its change counts from is only metastable, 0.37 J/m² over one that has left the phase, in r²SCAN+rVV10. Some of its molecules are on no cation, and its levels depend on how those are turned, so they aren't compared.", "r²SCAN+rVV10": 108.0}, {"member": "Hf0.5Zr0.5O2", "note": "The bare film that its change counts from is only metastable, 0.35 J/m² over one that has left the phase, in r²SCAN+rVV10. Some of its molecules are on no cation, and its levels depend on how those are turned, so they aren't compared.", "r²SCAN+rVV10": 107.0}]}]}